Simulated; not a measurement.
{"property": "local vibrational modes of a defect", "host": "zinc-blende AlAs", "formula": "AlAs", "defect": "Si on a site of Al paired with an interstitial H", "symbol": "Si_Al–H_i", "charge": "0", "space_group_of_the_host": "F-43m", "series": ["Local modes of an interstitial H paired with another defect, in zinc-blende AlAs", "Local modes of Si_Al–H_i in zinc-blende AlAs, by charge", "Local modes of Si_Al–H_i(0) across hosts"], "method": "Every value is calculated by DFT, and not measured, in the plane-wave PAW program VASP 6.6.1, and is in the meta-GGA r²SCAN unless it's under another method's name. The cell has 64 sites, on the lattice of r²SCAN in our DFT code, with a shifted 2×2×2 k-mesh, a cutoff of 500 eV and the PAW files Al, As_GW, H_GW and Si. Each run began with a rough one in PBEsol. The form and spin that it starts from were the lowest at this charge in HSE06, in a search of many sites, shapes and spins in our DFT code, on an earlier build, in which this charge is stable for some Fermi levels. That leaves out states whose carrier spreads into the host's bands. Such a search misses a lower form in about 4% of cases. r²SCAN relaxed that start, and moved each light atom (H#1 and Si#2) by ±0.02 Å along three axes. The other force constants began as the perfect supercell's in r²SCAN, with guessed springs for new bonds. Those that a local mode needs were then calculated, by further moves along it, until at least 95% of it lay along calculated moves. That analysis is by our own code. To compare methods, r²SCAN, the screened hybrid HSE06 and the GGAs PBEsol and RPBE were each set to relax the defect in a cell of 64 sites with one k-point, and to move it there along the highest of those modes, up to three (only the highest of a degenerate set), allowing for a small change in their shape. All keep that one lattice. Each method's own would change its values. A stretch's anharmonic levels solve Schrödinger's equation on r²SCAN's curve along that mode alone. That leaves out its coupling to bends, rotation and the neighbours' own motion, which matters most for H between two atoms or in a strong hydrogen bond. There is no dispersion term, spin–orbit coupling, temperature or zero-point expansion of the lattice.", "lab_check": "For modes of H, r²SCAN passed a check against 43 measured lines, mostly stretches, in Si, Ge, III–V and II–VI compounds and oxides. Taking the anharmonic fundamental where one is given, it was 3.3% off on average and 12% at worst, and its changes between defects in one host were 15% off, with the right sign in all 61 that were over 3%. Ten of those stretches have only a harmonic value, which was 5% too high on average. With the same anharmonic shifts, HSE06 was about 4% off (mostly too high), PBEsol 6% (mostly too low) and RPBE 3%. For modes of heavier atoms, r²SCAN passed a check against 45 measured lines in semiconductors, with none in an oxide. It found no mode for one. Its harmonic values of the rest were 2.0% off on average and 9% at worst, and its changes between defects in one host were 8% off, with the right sign in 269 of the 270 that were over 3%. HSE06 was about 2% off, and PBEsol and RPBE 3 to 4% too low. Over both H and heavier atoms, 45 isotope shifts were 4.6% off. Most of the measured lines were read in abstracts, reviews and tables, and no mode in a gap of the host's bands was among them.", "known_error": "No larger cell was tried in this host. In silicon, a cell of this size with this k-mesh mostly gave wavenumbers up to 3% lower than one of 216 sites, and another structure for H beside Pt or Ag. Harder PAW files at 950 eV changed 115 defects' modes by 0.5% on average and 7% at most. Moving every atom changed three defects' by at most 0.2%. A mode near a band's edge can count as local in one cell and not in another, and one can be missed if it's weakly localised, above all in a gap, or if it lies mostly on a displaced neighbour. Under 1,000 cm⁻¹ HSE06's values, which come from its forces, are now and then rough. ", "definitions": "A local mode here lies outside the perfect crystal's phonon bands (over 1% above their top, or in a gap and 2.5% clear of them), and has at least 30% of its kinetic energy on the light atoms and their neighbours. The defect's other atoms may have modes of their own, which are given apart, and only where they were calculated and lie over 2% above the bands. The point group is that of the atoms within about 3 Å of the defect, to 0.05 Å. Modes that it makes degenerate are given as one, at their mean, since the cell's shape and its k-points can split them, and can lower the point group too. Wavenumbers are harmonic unless they're called anharmonic, and are for each element's commonest isotope. Whether a mode shows in infrared absorption or Raman scattering isn't calculated. A light atom's force constants and own wavenumbers are with every other atom held, along its three principal axes, and aren't lines of a spectrum. Its quartiles are those of the wavenumbers among which its kinetic energy along that axis is shared once all atoms move. Inside the host's bands these are rough, since they rest mostly on the perfect crystal's force constants, and are no sharp lines. A small v is a vacancy.", "structure_in_r²SCAN": {"shape": "One H lies between the sites, with 1 Si at 1.54 Å, 3 Al at 2.56 to 2.57 Å and 6 As at 2.75 to 3.01 Å. One Si lies 0.65 Å from a 4-fold site of Al, with 1 H at 1.54 Å and 4 As at 2.39 to 2.85 Å. Those two atoms are 1.54 Å apart.", "point_group": "C3v", "atoms_Å": {"H#1": "0.000 0.000 0.000", "Si#2": "-0.891 0.892 -0.891", "As#3": "-2.742 -0.177 0.177", "As#4": "0.177 2.742 0.178", "As#5": "0.177 -0.176 -2.741", "As#6": "-2.537 2.537 -2.536"}, "largest_force_left_eV/Å": 0.005}, "electrons_in_r²SCAN": {"net_spin_μB": 0, "least_gap_within_one_spin_at_the_k_point_eV": 2.18, "energies_of_other_net_spins_above_it_unrelaxed_with_64_sites_and_one_k_point_eV": {"2 μB": 2.28}}, "top_of_the_host's_phonon_bands_in_r²SCAN": "404 cm⁻¹, from the force constants of a perfect cell of 216 sites. Those lack the long-range field of the longest longitudinal optical waves, which may lie higher, or in a gap. Without that field a gap among the optical bands can also close, and a mode in it then isn't listed.", "local_modes": [{"r²SCAN_wavenumber_cm⁻¹": 1795, "degeneracy": 1, "lies": "345% above the host's phonon bands", "motion": "It mainly stretches Si#2–H#1.", "shares_of_its_kinetic_energy": {"H#1": 0.97, "Si#2": 0.03}, "moves_for_a_longest_of_1": {"H#1": "0.58 -0.58 0.58"}, "changes_of_bonds_with_those_moves": {"H#1–Si#2": 1.03}, "direction_of_H#1's_move": "0° from a ⟨111⟩ direction", "isotopes_in_r²SCAN": [{"change": "D in place of H at H#1", "wavenumber_cm⁻¹": 1287, "shift_cm⁻¹": -507.9, "ratio_of_H's_to_D's": 1.395}, {"change": "³⁰Si in place of ²⁸Si at Si#2", "wavenumber_cm⁻¹": 1793, "shift_cm⁻¹": -1.6}], "anharmonic_in_r²SCAN": {"fundamental_cm⁻¹": 1705, "change_from_the_harmonic_%": -5.0, "first_overtone_cm⁻¹": 3324, "fundamental_with_D_cm⁻¹": 1240, "ratio_of_H's_to_D's": 1.375, "change_in_Si#2–H#1_in_Å_and_energy_in_eV": ["-0.354 1.385", "-0.177 0.248", "0.000 0.000", "0.177 0.135", "0.354 0.415", "0.530 0.736"], "notes": ["Of the terms that are left out, the neighbours' giving way to its mean pull would by itself lower it by roughly 3%."]}, "by_method_with_64_sites_and_one_k_point_cm⁻¹": {"r²SCAN": 1809, "HSE06": 1780, "PBEsol": 1653, "RPBE": 1708}, "methods'_range_as_%_of_their_mean": 9.0}, {"r²SCAN_wavenumber_cm⁻¹": 883, "degeneracy": 2, "split_in_this_cell_into_cm⁻¹": [884, 883], "lies": "119% above the host's phonon bands", "motion": "H#1 moves across its bond to Si#2: a bend, or wag.", "shares_of_its_kinetic_energy": {"H#1": 0.98}, "isotopes_in_r²SCAN": [{"change": "D in place of H at H#1", "wavenumber_cm⁻¹": 631, "shift_cm⁻¹": -252.3, "ratio_of_H's_to_D's": 1.4}], "by_method_with_64_sites_and_one_k_point_cm⁻¹": {"r²SCAN": 897, "HSE06": 893, "PBEsol": 827, "RPBE": 856}, "methods'_range_as_%_of_their_mean": 8.1}], "light_atoms_in_r²SCAN": [{"atom": "H#1", "neighbours_Å": {"Si#2": 1.544}, "principal_axes": [{"axis": "-0.58 0.58 -0.58", "force_constant_eV/Å²": 11.6, "own_wavenumber_cm⁻¹": 1771, "quartiles_cm⁻¹": [1790, 1790, 1790]}, {"axis": "-0.35 0.47 0.81", "force_constant_eV/Å²": 2.85, "own_wavenumber_cm⁻¹": 877, "quartiles_cm⁻¹": [880, 880, 880]}, {"axis": "0.74 0.67 -0.07", "force_constant_eV/Å²": 2.85, "own_wavenumber_cm⁻¹": 876, "quartiles_cm⁻¹": [880, 880, 880]}], "harmonic_zero_point_energy_saved_by_D_meV": 63}, {"atom": "Si#2", "neighbours_Å": {"H#1": 1.544, "As#5": 2.389, "As#4": 2.389, "As#3": 2.389, "As#6": 2.85}, "principal_axes": [{"axis": "-0.39 0.43 0.81", "force_constant_eV/Å²": 14.2, "own_wavenumber_cm⁻¹": 372, "quartiles_cm⁻¹": [380, 410, 410]}, {"axis": "0.72 0.69 -0.03", "force_constant_eV/Å²": 14.2, "own_wavenumber_cm⁻¹": 372, "quartiles_cm⁻¹": [380, 410, 410]}, {"axis": "-0.58 0.58 -0.58", "force_constant_eV/Å²": 12.5, "own_wavenumber_cm⁻¹": 348, "quartiles_cm⁻¹": [170, 190, 190]}]}], "bonds_by_method_with_64_sites_and_one_k_point_Å": {"H#1–Si#2": {"r²SCAN": 1.538, "HSE06": 1.547, "PBEsol": 1.576, "RPBE": 1.561}}, "host_crystal": {"primitive_cell_Å": ["2.8394 -2.8394 0.0000", "-2.8394 0.0000 -2.8393", "2.8394 2.8394 0.0000"], "supercell_matrices": {"64 sites": [[-2, -4, -2], [-2, 0, 2], [-2, 0, -2]]}}, "run_times": ["r²SCAN relaxation, force constants and local modes, in VASP, in the small cell, on a 2×2×2 k-mesh (65 atoms): 4,575 s on 32 vCPUs (AMD EPYC).", "r²SCAN relaxation and displacements, in VASP, in the small cell (65 atoms): 581 s on 16 vCPUs (Intel Xeon).", "HSE06 relaxation and displacements, in VASP, in the small cell (65 atoms): 607 s on 32 vCPUs (Intel Xeon).", "PBEsol relaxation and displacements, in VASP, in the small cell (65 atoms): 127 s on 16 vCPUs (AMD EPYC).", "RPBE relaxation and displacements, in VASP, in the small cell (65 atoms): 185 s on 16 vCPUs (Intel Xeon).", "r²SCAN single point at another spin, in VASP, in the small cell (65 atoms): 128 s on 16 vCPUs (Intel Xeon)."]}